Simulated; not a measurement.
{"reaction": "W(CH3)6 + AlH3 → WH(CH3)5 + AlH2(CH3)", "what": "Exchange of ligands in the gas: CH3 on W changes places with H on the Al of AlH3.", "about": "One reaction of two uncharged molecules in the gas. The first is a precursor for atomic layer or chemical vapour deposition, a fragment of one or the product of its earlier exchanges, and the other a co-reactant, etchant, by-product or radical that it may meet. Such reactions run where doses overlap, and are only analogues of those on a surface. The reaction was listed by rule, so the same pair may react faster in another way, and its molecules may never have been made. Each is taken as a monomer, though some, such as BH3 and many of Al's, dimerise. Formulas show which atoms are joined, and no multiple bonds.", "method": {"program": "PySCF 2.15.1, in Gaussian basis sets with density fitting. Elements beyond Kr have scalar-relativistic core potentials, and lighter ones no relativity.", "search": "The learned potential OrbMol-v2 searched each molecule's shapes, conformers and spins. It sought the path from random guesses with the bonds half made, and by drawing the free molecules together, and followed each saddle down on both sides. Isomers of one complex are taken to interconvert freely.", "structures": "The lowest few forms of each molecule and the lowest path's saddles were relaxed in ωB97X-D3(BJ), in def2-TZVP with def2-SVP on C and H. So were that path's intermediates, and the reactants' complex and the deepest one where the potential binds them by over 34 kJ/mol, in one whole spin. That functional also gave the harmonic vibrations (by finite differences), the dipoles, the Mayer bond orders and the Hirshfeld charges, whose free atoms are spherical, spin-restricted Hartree–Fock ones. A structure that is marked as repeated is ωB97X-V's instead, as are its vibrations.", "energies": "Single points on those structures in def2-TZVPD, with no counterpoise correction. ωB97M-V is the main method, and each molecule has the spin that is lowest in it. Open shells are unrestricted, and so is a singlet saddle, pair's complex or molecule with a partly filled d shell, where ωB97X-D3(BJ) finds that lower. Those states were tested for stability only in that functional, from which the others start. The d⁰ molecules of Cr, Ru and Os were tested too, unless a doubt says otherwise, but are taken as open shells only where all four functionals prefer that by 8 kJ/mol or more, since exact exchange favours it. Other singlet molecules are restricted and untested. r²SCAN has no exact exchange, and usually puts barriers too low. Spin–orbit coupling is left out, but for the levels of free O, OH and halogen atoms, which are from separate first-order PBE0 runs in our DFT code.", "CCSD(T)": "On restricted Hartree–Fock orbitals with a frozen core, in def2-TZVPP, plus MP2's change on going to def2-QZVPP. It isn't extrapolated to a complete basis. Transition metals' outer s and p shells, and the d shells of Ga to Br and In to I, are correlated in these valence bases with no counterpoise correction, which overbinds their saddles and complexes (by up to 26 kJ/mol, or 39%, in a few tests in MP2).", "thermal_terms": "Ideal gases at 1 bar, of rigid rotors with unscaled harmonic vibrations, each in one conformer. The entropy of modes under about 100 cm⁻¹ is damped by Grimme's formula. All the methods share these terms.", "rates": "Transition-state theory from the free reactants over each saddle, with Eckart's tunnelling. That is in series with their meeting, as hard spheres 5 Å across, and with the products' parting, by detailed balance with such a meeting (or for a single product, with its falling apart at kT/h). They're forward rates, in the limit of high pressure, with any complex in a steady state. An error of 10 kJ/mol changes one eightfold at 300 °C. The shared entropies' error can be tenfold too, and isn't in the spread."}, "known_errors": ["Against measurements on small molecules, ωB97M-V missed three of our five marks. Its reaction enthalpies are off by 7 kJ/mol on average (8%) in 27 cases with no transition metal, which passed, and by 20 (24%) in 14 with one, which missed. Its 16 rates of abstraction are off threefold on average, which passed. Its 12 other rates are off twentyfold, and their changes between like cases by 106%, which missed. The worst are its only two of transition metals: Ti(NMe2)4 with NH3 is ten million times too slow, for no known reason, and Fe(CO)4 with H2, which changes spin, 20,000 times too fast. Its 20 activation energies are off by 7 kJ/mol (42%), which missed. In that order CCSD(T), which lacks that Ti case, is off by 6%, 16%, elevenfold, eightfold and 21%. Four more cases have no calculated rate. Nearly all the rates are of silanes and germanes, and none is of Mo, W, Ru, Rh or Ir, nor of an exchange between centres, a silylation, an addition to an oxo or a transfer of O.", "In 47 random cases with a rate, most of them small, a separate search from other random starts gave one over ten times higher in 1 (2%), by 300,000 times, and over ten times lower in 2.", "DFT refines only the potential's lowest saddle for a stage, unless that fails. "], "molecules": {"W(CH3)6": {"spin": "singlet", "reacting_bonds": ["W–C 2.13 Å, order 1.09"], "charges_e": ["W +0.64"], "dipole_D": 1.19, "symmetry_number": 3}, "AlH3": {"spin": "singlet", "reacting_bonds": ["Al–H 1.59 Å, order 0.95"], "charges_e": ["Al +0.49"], "dipole_D": 0.0, "symmetry_number": 6}, "WH(CH3)5": {"spin": "singlet", "reacting_bonds": ["W–H 1.68 Å, order 0.91"], "charges_e": ["W +0.58"], "dipole_D": 1.57, "symmetry_number": 1}, "AlH2(CH3)": {"spin": "singlet", "reacting_bonds": ["Al–C 1.95 Å, order 1.07"], "charges_e": ["Al +0.52"], "dipole_D": 0.82, "symmetry_number": 2}}, "reaction_enthalpy_at_298_K_kJ_mol": {"ωB97M-V": -47.1, "PW6B95-D3(BJ)": -47.5, "PBE0-D3(BJ)": -53.0, "r²SCAN-D4": -51.1, "CCSD(T)": -43.4, "range": "9.6 kJ/mol, 20% of their mean size", "signs": "agree"}, "of_which_zero_point_kJ_mol": 1.0, "reaction_entropy_at_298_K_J_mol_K": 42.9, "ωB97M-V_reaction_free_energy_at_1_bar_kJ_mol": {"100 °C": -62.8, "200 °C": -66.5, "300 °C": -70.1, "400 °C": -73.6}, "paths": [{"whole_spin": "singlet", "tries": 128, "path": "The lowest that one search found. A lower one may exist.", "another_search": "Those tries were in two searches, and the other's path is 0.3 powers of ten slower at 300 °C in ωB97M-V.", "stages": [{"repeated": "So it was repeated in ωB97X-V, which gave any structure and vibrations here.", "imaginary_mode_cm-1": "78i", "enthalpy_over_the_free_reactants_at_298_K_kJ_mol": {"ωB97M-V": -25.0, "PW6B95-D3(BJ)": -31.4, "PBE0-D3(BJ)": -28.1, "r²SCAN-D4": -27.5, "range": "6.4 kJ/mol, 23% of their mean size", "signs": "agree"}, "of_which_zero_point_kJ_mol": 6.0, "entropy_at_298_K_J_mol_K": -150.3, "parting": ["W–C 2.22 Å, order 0.95", "Al–H 1.59 Å, order 0.88"], "forming": ["W–H 3.18 Å, order 0.10", "Al–C 2.60 Å, order 0.19"], "other_bonds_between_the_two": ["H–Al 2.06 Å, order 0.12"], "charge_on_the_first_reactants_atoms_e": 0.15, "structure_Å": "W 0.00 0.00 0.00; C 0.31 -2.19 -0.11; H 0.48 -2.39 -1.18; H 1.18 -2.62 0.41; H -0.60 -2.82 0.05; C -0.80 1.39 1.40; H -1.65 1.87 0.88; H -0.09 2.18 1.69; H -1.19 0.90 2.31; C 1.28 -0.27 1.74; H 1.83 0.69 1.83; H 2.03 -1.08 1.69; H 0.69 -0.40 2.66; C 2.00 -0.23 -0.83; H 2.54 0.72 -0.68; H 2.61 -1.04 -0.41; H 1.90 -0.39 -1.92; C -1.88 -0.73 -0.70; H -2.48 0.18 -0.87; H -1.79 -1.26 -1.66; H -2.42 -1.37 0.01; C 0.07 1.50 -1.51; H 0.18 1.07 -2.52; H 0.87 2.25 -1.37; H -0.90 2.03 -1.47; Al -0.80 -3.04 2.08; H -1.77 -4.18 1.53; H 0.55 -3.43 2.81; H -1.45 -1.61 2.33"}, {"repeated": "So it was repeated in ωB97X-V, which gave any structure and vibrations here.", "no_barrier": "On the potential the free products can fall together into an intermediate with both the old and the new bonds with no barrier. ωB97X-V single points at 22 places on that approach, from +1 to -76 kJ/mol over those molecules in their lowest spins (with the zero of the first run), show none over 4 kJ/mol, though one between two of them wouldn't show, and that functional and basis tend to bind more than ωB97M-V does."}], "lowest_complexes_found": [{"what": "the products' complex", "enthalpy_over_the_free_reactants_at_298_K_kJ_mol": {"ωB97M-V": -179.7, "PW6B95-D3(BJ)": -184.1, "PBE0-D3(BJ)": -185.0, "r²SCAN-D4": -178.5, "range": "6.5 kJ/mol, 4% of their mean size", "signs": "agree"}, "entropy_at_298_K_J_mol_K": -161.0, "parting": ["W–C 4.20 Å, order 0.00", "Al–H 1.72 Å, order 0.38"], "forming": ["W–H 1.83 Å, order 0.53", "Al–C 1.96 Å, order 1.09"], "other_bonds_between_the_two": ["W–Al 2.78 Å, order 0.48", "W–H 1.83 Å, order 0.53"], "charge_on_the_first_reactants_atoms_e": -0.12}, {"what": "an intermediate with both the old and the new bonds", "enthalpy_over_the_free_reactants_at_298_K_kJ_mol": {"ωB97M-V": -114.9, "PW6B95-D3(BJ)": -121.3, "PBE0-D3(BJ)": -117.0, "r²SCAN-D4": -111.6, "range": "9.7 kJ/mol, 8% of their mean size", "signs": "agree"}, "entropy_at_298_K_J_mol_K": -176.5, "parting": ["W–C 2.41 Å, order 0.58", "Al–H 1.68 Å, order 0.36"], "forming": ["W–H 1.80 Å, order 0.55", "Al–C 2.07 Å, order 0.62"], "other_bonds_between_the_two": ["W–Al 2.78 Å, order 0.39", "H–Al 2.06 Å, order 0.12"], "charge_on_the_first_reactants_atoms_e": 0.07}]}], "rates": {"°C": [100, 200, 300, 400], "log10_rate_constant_cm3_per_molecule_and_s": {"ωB97M-V": [-10.8, -11.4, -11.7, -11.9], "PW6B95-D3(BJ)": [-10.0, -10.7, -11.1, -11.4], "PBE0-D3(BJ)": [-10.4, -11.0, -11.4, -11.7], "r²SCAN-D4": [-10.5, -11.1, -11.5, -11.7], "range": [0.8, 0.7, 0.6, 0.5]}, "ωB97M-V_log10_chance_per_collision": [-1.4, -2.0, -2.4, -2.7], "ωB97M-V_limited_at_300_°C_by": "a saddle", "ωB97M-V_tunnelling_factor_at_the_highest_saddle": [1.0, 1.0, 1.0, 1.0]}, "doubts": ["Some of these results are doubtful; see the notes after them."], "notes_on_the_results": {"doubts": ["Its highest saddle lies below the free reactants in electronic energy, where transition-state theory overstates the rate. No barrier was sought on the way into the complex before it."]}, "run_times": ["search over shapes, conformers and spins, with the learned potential OrbMol-v2 (25 atoms): 59 s on 16 vCPUs (Intel Xeon).", "ωB97X-D3(BJ) relaxations and vibrations, and single points in four functionals, in PySCF, 2 runs (22 to 25 atoms): 1,654 to 1,721 s each on 8 vCPUs (AMD EPYC).", "search over shapes, conformers and spins, with the learned potential OrbMol-v2, 3 runs (4 to 22 atoms): 13 to 99 s each on 4 vCPUs (AMD EPYC, Intel Xeon).", "ωB97X-D3(BJ) relaxations and vibrations, and single points in four functionals, in PySCF, 2 runs (4 to 7 atoms): 15 to 45 s each on 4 vCPUs (AMD EPYC).", "search for a reaction's path, with the learned potential OrbMol-v2, 2 runs (29 atoms): 1,235 to 3,226 s each on 16 vCPUs (AMD EPYC).", "ωB97X-D3(BJ) single points along a path, and a saddle search from its top, in PySCF, 2 runs (29 atoms): 7,252 to 7,660 s each on 8 vCPUs (AMD EPYC).", "ωB97X-V single points along a path, and a saddle search from its top, in PySCF (29 atoms): 13,121 s on 32 vCPUs (Intel Xeon).", "ωB97X-V single points along a path, in PySCF (29 atoms): 774 s on 32 vCPUs (AMD EPYC).", "ωB97X-D3(BJ) relaxation of a complex, its vibrations, and single points in four functionals, in PySCF, 2 runs (29 atoms): 3,602 to 3,827 s each on 8 vCPUs (AMD EPYC).", "ωB97X-D3(BJ) saddle search and vibrations, and single points in four functionals, in PySCF (29 atoms): 10,708 s on 8 vCPUs (AMD EPYC).", "ωB97X-V saddle search and vibrations, and single points in four functionals, in PySCF (29 atoms): 4,145 s on 32 vCPUs (Intel Xeon).", "CCSD(T) in a triple-zeta basis, and MP2 in that and a quadruple-zeta one, in PySCF, 2 runs (22 to 25 atoms): 2,992 to 7,161 s each on 32 vCPUs (Intel Xeon).", "CCSD(T) in a triple-zeta basis, and MP2 in that and a quadruple-zeta one, in PySCF, 2 runs (4 to 7 atoms): 7 to 32 s each on 4 vCPUs (AMD EPYC)."]}